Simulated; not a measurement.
{"property": "wetting of a surface by a metal: the energies of its first pseudomorphic layers", "metal": "Pt", "substrate": "Hf(0001)", "series": ["Whole layers on Hf(0001), by the metal", "Whole layers of Pt, by the substrate"], "slab": "The slab was cut from the bulk crystal, and its lowest 2 atoms are held. Its cell has 8 atoms.", "method": "Plane-wave PAW DFT, with a dipole correction, a 15×15 k-mesh and 0.15 eV of Gaussian smearing, from which the energies are extrapolated to none. r²SCAN+rVV10 (cutoff 570 eV) chose the structures. PBEsol (420 eV), rev-vdW-DF2 (420 eV) and RPBE (420 eV) relaxed those again wherever they give a value, with no wider search. Each of these has its own lattice constant, with r²SCAN+rVV10's c/a. In the DFT code each final energy had a search for lower electronic states with collinear spins, which doesn't try every magnetic order. There is no spin–orbit, zero-point or thermal term, and no vibrations were calculated. The free atom is in each method's lowest state, which needn't be the real atom's.", "search": "Each layer has one atom in the face's smallest cell. It was relaxed from each deep hollow of the best stack so far. The stacks of two and three were also built whole on the clean slab, with each layer in either of its two deepest places, and relaxed. Each method then relaxed the best again from a shifted start with no symmetry, while the other places may be saddles. The buried layer began as the first, with its atom and the substrate's top one swapped. The face's smallest cell allows nothing with a longer period, such as a slightly denser or looser layer, a dislocation, a ripple, or an alloy or antiferromagnetic order within a layer, any of which could lie lower. The clean face is unreconstructed too, which favours wetting where the real one reconstructs.", "definitions": "A layer's energy is the best stack's with it less the best without it, for each atom, over the unstrained bulk metal. If the first is negative, a whole layer is lower than large islands on this bare surface, so the metal wets it in equilibrium. If it's positive, this pseudomorphic layer alone doesn't wet.", "known_errors": "This method missed our own mark against measurements. In r²SCAN+rVV10 the first layer's sign gave the observed growth in 29 of 35 pairs, and wrongly said 'wets' in 1 and 'does not wet' in 5, while guessing that metals alone are wetted gets 29. Most of the latter misses are cobalt's. Real growth needn't be in equilibrium, and no nitride or carbide was among those pairs. On twelve of their own faces, metals' layers, which should be zero, were within 0.04 eV of it (about 1% of their cohesive energies). The smallest cell can hold a layer that isn't stable. ", "doubts": ["Some of these results are doubtful; see the notes after them."], "layers'_energies_over_the_bulk_metal_eV": {"layer 1": {"r²SCAN+rVV10": -1.33, "PBEsol": -1.19, "rev-vdW-DF2": -1.29, "RPBE": -1.42}, "layer 2": {"r²SCAN+rVV10": 1.03, "PBEsol": 1.01, "rev-vdW-DF2": 0.93, "RPBE": 0.9}, "layer 3": {"r²SCAN+rVV10": 0.49, "PBEsol": 0.49, "rev-vdW-DF2": 0.44, "RPBE": 0.44}}, "agreement_on_the_sign": {"layer 1": "all 4 methods agree", "layer 2": "all 4 methods agree", "layer 3": "all 4 methods agree"}, "first_layer's_change_of_the_surface_energy_J_per_m2": {"r²SCAN+rVV10": -2.43, "PBEsol": -2.21, "rev-vdW-DF2": -2.36, "RPBE": -2.52}, "first_layer's_binding_against_free_atoms_eV": {"r²SCAN+rVV10": 7.44, "PBEsol": 7.61, "rev-vdW-DF2": 7.19, "RPBE": 6.25}, "first_layer_buried_under_the_substrate's_top_layer_over_lying_on_it_eV": {"r²SCAN+rVV10": 0.17, "PBEsol": 0.18, "rev-vdW-DF2": 0.21, "RPBE": 0.3}, "free_atom's_unpaired_electrons": {"r²SCAN+rVV10": 2.0, "PBEsol": 2.0, "rev-vdW-DF2": 2.0, "RPBE": 2.0}, "bulk_metal_cohesive_energy_eV": {"r²SCAN+rVV10": 6.11, "PBEsol": 6.41, "rev-vdW-DF2": 5.9, "RPBE": 4.83}, "in_r²SCAN+rVV10": {"surface_cell_ang": [[3.186, 0.0], [1.593, 2.759]], "bulk_metal": "fcc, with a = 3.926 Å", "principal_strains_of_the_layers_percent": {"against its own fcc (111)": [14.8, 14.8]}, "clean_slab": {"work_function_eV": 4.35}, "with 1 layer": {"neighbours_beneath_from_the_first_layer_up": ["3 Hf at 2.66 Å"], "top_layer's_other_places_over_this_one_eV": {"3 Hf at 2.68 Å, and straight above Hf at a depth of 4.44 Å": 0.2}, "Hirshfeld_moments_from_the_first_layer_up_muB": [0.0], "top_layer's_d_band_centre_within_-10_to_8_eV_of_the_Fermi_level_eV": -2.57, "work_function_eV": 4.31, "atoms_ang": ["Hf 0.000 0.000 2.000", "Hf 3.186 1.840 4.513", "Hf 0.000 0.000 7.076", "Hf 3.186 1.840 9.569", "Hf 0.000 0.000 12.100", "Hf 3.186 1.840 14.587", "Hf 0.000 0.000 17.151", "Hf 3.186 1.840 19.625", "Pt 6.372 3.679 21.540"]}, "with 2 layers": {"neighbours_beneath_from_the_first_layer_up": ["3 Hf at 2.61 Å", "3 Pt at 2.75 Å, and straight above Hf at a depth of 3.91 Å"], "top_layer's_other_places_over_this_one_eV": {"3 Pt at 2.78 Å, and straight above Hf at a depth of 6.53 Å": 0.13}, "Hirshfeld_moments_from_the_first_layer_up_muB": [0.0, 0.0], "top_layer's_d_band_centre_within_-10_to_8_eV_of_the_Fermi_level_eV": -1.43, "work_function_eV": 5.89, "atoms_ang": ["Hf 0.000 0.000 2.000", "Hf 3.186 1.840 4.513", "Hf 0.001 0.001 7.076", "Hf 3.188 1.841 9.573", "Hf 0.003 0.002 12.093", "Hf 3.190 1.842 14.605", "Hf 0.005 0.003 17.108", "Hf 3.192 1.843 19.708", "Pt 6.379 3.683 21.566", "Pt 7.972 4.603 23.616"]}, "with 3 layers": {"neighbours_beneath_from_the_first_layer_up": ["3 Hf at 2.70 Å", "3 Pt at 2.72 Å, and straight above Hf at a depth of 3.98 Å", "3 Pt at 2.61 Å, and straight above Hf at a depth of 8.31 Å"], "top_layer's_other_places_over_this_one_eV": {"3 Pt at 2.61 Å, and straight above Pt at a depth of 3.83 Å": 0.0}, "Hirshfeld_moments_from_the_first_layer_up_muB": [0.0, 0.0, 0.0], "top_layer's_d_band_centre_within_-10_to_8_eV_of_the_Fermi_level_eV": -1.96, "work_function_eV": 5.46, "atoms_ang": ["Hf 0.000 0.000 2.000", "Hf 3.186 1.840 4.513", "Hf 0.000 0.000 7.076", "Hf 3.187 1.839 9.570", "Hf 0.001 -0.001 12.098", "Hf 3.188 1.838 14.591", "Hf 0.002 -0.002 17.144", "Hf 3.188 1.837 19.619", "Pt 6.375 3.677 21.598", "Pt 7.968 4.596 23.598", "Pt 9.561 5.516 25.452"]}, "with the buried layer": {"top_atoms_ang": ["Hf 3.186 1.840 14.635", "Hf 0.000 0.000 17.097", "Pt 3.186 1.840 19.302", "Hf 4.779 2.759 21.221"]}}, "notes_on_the_results": {"doubts": ["The program questioned the state or energy of the free atom in PBEsol (fractionally_occupied_shell) and the free atom in rev-vdW-DF2 (fractionally_occupied_shell).", "The clean slab is magnetic in r²SCAN+rVV10 and RPBE, which may be an artefact, and the energies there include whatever of that magnetism the metal quenches."]}, "run_times": ["r²SCAN+rVV10 relaxation of a bulk metal in the DFT code, 2 runs (1 to 2 atoms): 10 to 16 s each on 8 vCPUs (AMD EPYC).", "r²SCAN+rVV10 relaxation of a clean slab (8 atoms): 300 s on 16 vCPUs (AMD EPYC).", "r²SCAN+rVV10 relaxation of whole layers, with the search for lower states, in the DFT code, 20 runs (9 to 11 atoms): 493 to 4,589 s each on 8 vCPUs (AMD EPYC, Intel Xeon).", "r²SCAN+rVV10 relaxation of whole layers from a shifted start, with no symmetry, in the DFT code, 8 runs (9 to 11 atoms): 299 to 1,457 s each on 8 vCPUs (AMD EPYC, Intel Xeon).", "PBEsol relaxation of a bulk metal in the DFT code, 2 runs (1 to 2 atoms): 7 to 10 s each on 8 vCPUs (AMD EPYC).", "PBEsol relaxation of a clean slab (8 atoms): 28 s on 16 vCPUs (AMD EPYC).", "PBEsol relaxation of whole layers, with the search for lower states, in the DFT code, 4 runs (9 to 11 atoms): 143 to 430 s each on 8 vCPUs (AMD EPYC).", "PBEsol relaxation of whole layers from a shifted start, with no symmetry, in the DFT code, 4 runs (9 to 11 atoms): 101 to 198 s each on 8 vCPUs (AMD EPYC).", "rev-vdW-DF2 relaxation of a bulk metal in the DFT code, 2 runs (1 to 2 atoms): 9 to 12 s each on 8 vCPUs (AMD EPYC).", "rev-vdW-DF2 relaxation of a clean slab (8 atoms): 25 s on 16 vCPUs (AMD EPYC).", "rev-vdW-DF2 relaxation of whole layers, with the search for lower states, in the DFT code, 4 runs (9 to 11 atoms): 201 to 561 s each on 8 vCPUs (AMD EPYC).", "rev-vdW-DF2 relaxation of whole layers from a shifted start, with no symmetry, in the DFT code, 4 runs (9 to 11 atoms): 69 to 259 s each on 8 vCPUs (AMD EPYC, Intel Xeon).", "RPBE relaxation of a bulk metal in the DFT code, 2 runs (1 to 2 atoms): 8 to 22 s each on 8 vCPUs (AMD EPYC).", "RPBE relaxation of a clean slab (8 atoms): 32 s on 16 vCPUs (AMD EPYC).", "RPBE relaxation of whole layers, with the search for lower states, in the DFT code, 4 runs (9 to 11 atoms): 214 to 478 s each on 8 vCPUs (AMD EPYC).", "RPBE relaxation of whole layers from a shifted start, with no symmetry, in the DFT code, 4 runs (9 to 11 atoms): 121 to 468 s each on 8 vCPUs (AMD EPYC, Intel Xeon).", "r²SCAN+rVV10 single point of a clean slab, with the search for lower states, in the DFT code (8 atoms): 324 s on 16 vCPUs (AMD EPYC).", "r²SCAN+rVV10 states of a free atom in the DFT code (1 atoms): 323 s on 8 vCPUs (AMD EPYC).", "PBEsol single point of a clean slab, with the search for lower states, in the DFT code (8 atoms): 90 s on 16 vCPUs (AMD EPYC).", "PBEsol states of a free atom in the DFT code (1 atoms): 16 s on 8 vCPUs (AMD EPYC).", "rev-vdW-DF2 single point of a clean slab, with the search for lower states, in the DFT code (8 atoms): 69 s on 16 vCPUs (AMD EPYC).", "rev-vdW-DF2 states of a free atom in the DFT code (1 atoms): 41 s on 8 vCPUs (AMD EPYC).", "RPBE single point of a clean slab, with the search for lower states, in the DFT code (8 atoms): 120 s on 16 vCPUs (AMD EPYC).", "RPBE states of a free atom in the DFT code (1 atoms): 24 s on 8 vCPUs (AMD EPYC)."]}